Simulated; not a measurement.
{"property": "how strain changes a point defect's energies", "host": "β-Ga2O3", "formula": "Ga2O3", "defect": "Te on a site of O", "symbol": "Te_O", "method": "Plane-wave PAW DFT, in a supercell of 170 sites with one k-point away from Γ, Gaussian smearing of 0.01 eV and no symmetry, at 0 K and without vibrations, dispersion or spin–orbit coupling. Each charge starts from its own lowest site, structure and spin, which a search of many sites, rebonded shapes and random moves had found in r²SCAN and HSE06, without strain. HSE06 relaxed the atoms to 0.005 eV/Å without strain, and to 0.01 at each strain of the series. DD-r²SCAN and r²SCAN each moved the atoms again, without strain. Each method has its own lattice and elastic constants, and its cutoff's middle is 510 eV in HSE06, 570 eV in DD-r²SCAN and 570 eV in r²SCAN. DD-r²SCAN is a dielectric-dependent global hybrid on r²SCAN, whose 26.5% of exact exchange is the inverse of r²SCAN's optical permittivity. G₀W₀ gives only the slope of the host's gap, on r²SCAN's orbitals and lattice and among 4×2×2 k-points, and warned that its gap or screening isn't converged. Each relaxed cell was searched for lower electronic states. A strained one starts from the unstrained structure and magnetic order, so another form may come lower under strain. Dipoles come from the stress less the perfect supercell's, averaged over the defect's own symmetry. Charged formation energies have Kumagai and Oba's correction, with r²SCAN's static permittivity and its slope in the strain. Their dipoles take the band edge's own slope, in place of the program's estimated offset.", "known_error": "Against measurements, and as a share of their mean size, HSE06 missed the volumes of 12 dopants in Si, Ge, GaAs and diamond by 20% on average, the pressure shifts of 16 levels in Si, Ge, GaAs and InP by 19%, and the traceless dipoles of 6 defects in Si and diamond by 26%, with every clear sign right. Most of those levels' shifts are largely the band's own. No other host was checked, and so no oxide or nitride.", "definitions": "Strain and stress are positive in tension. The conventional cell's a lies along x and its b in the plane of x and y, and tensors are listed as xx, yy, zz, yz, xz and xy. The elastic dipole is minus the formation energy's slope in the strain, with the atoms' chemical potentials fixed. The relaxation volume is that energy's slope in the pressure, where 1 Å³ is 6.24 meV/GPa. It's the crystal's change of volume at a fixed number of sites. An atom's listed neighbours are only its nearest, and may leave out bonds that are over about a tenth longer. A charged defect's values depend on where its electrons go, and have the Fermi level tied to the valence band's top unless they name the conduction band. Where a strain splits either edge, dipoles and slopes take its mean, while the series takes the highest valence state and the lowest conduction one. Under biaxial strain the crystal is a film on the named plane with a free face, and under uniaxial stress a bar along the named direction with free sides, both by linear elasticity. The values hold only for the printed form and its copies under the host's symmetry. Any form on an unlike site or along an unlike bond wasn't strained, though it can lie close in energy and have slopes of the other sign.", "notes": ["By the search it can also take the charge +4 and +6, at which it wasn't strained.", "At a biaxial strain of -2% in HSE06, the charge +2 may have changed its form, as an atom moved 0.38 Å."], "host_crystal": {"space_group": "C2/m", "a_b_c_Å": {"HSE06": [12.279, 3.042, 5.808], "DD-r²SCAN": [12.163, 3.017, 5.77], "r²SCAN": [12.256, 3.04, 5.809]}, "β_in_HSE06_degrees": 103.8, "volume_per_atom_Å3": {"HSE06": 10.53, "DD-r²SCAN": 10.28, "r²SCAN": 10.51}, "bulk_modulus_GPa": {"HSE06": 181, "DD-r²SCAN": 197, "r²SCAN": 181}, "elastic_constants_in_HSE06_GPa": {"C11": 246, "C12": 127, "C13": 135, "C15": -19, "C22": 357, "C23": 81, "C25": 14, "C33": 358, "C35": 8, "C44": 52, "C46": 18, "C55": 76, "C66": 99}, "band_gap_eV": {"HSE06": 4.19, "DD-r²SCAN": 5.74, "r²SCAN": 3.02}, "gap_under_pressure_meV_per_GPa": {"HSE06": 46.3, "DD-r²SCAN": 44.7, "r²SCAN": 45.0, "G₀W₀": 53.8}, "dipole_to_add_per_unit_charge_for_the_conduction_band_in_HSE06_eV": [8.4, 7.8, 9.0, 0.0, -0.6, 0.0]}, "states": [{"charge": 2, "net_spin_μB": 0, "structure_in_HSE06": {"point_group_within_0.1_Å": "1", "in_words": "One Te has 1 O at 2.02 Å, 2 Ga at 2.53 to 2.54 Å and 1 Ga at 2.72 Å, and lies 0.66 Å from a site of O, which in the perfect crystal has 3 neighbours at a mean 1.91 Å. One Ga lies between the sites, with 3 O at 1.82 to 1.85 Å and 1 Te at 2.54 Å. A site of Ga, which in the perfect crystal has 4 neighbours at a mean 1.84 Å, is empty, with 1 Te at 1.62 Å and 3 O at 1.90 to 2.07 Å from its middle. The host's other largest moves are O by 0.57 Å.", "nearest_atoms_Å": ["Ga -0.54 0.01 -1.03", "Te 0.72 -0.08 1.18", "O -1.26 1.60 -0.51", "O -1.32 -1.57 -0.57", "O 1.19 0.08 -1.68", "O 2.42 -1.05 0.69", "Ga -0.16 -1.66 2.95", "Ga -0.09 1.76 3.01"]}, "Bader_charges_and_volumes_in_HSE06": "Te +0.27 e and 22.8 Å³; Ga +1.87 e and 7.9 Å³; the perfect host's Ga +2.01 e and 7.7 Å³; the perfect host's O -1.34 e and 12.4 Å³", "elastic_dipole_eV": {"HSE06": [15.7, 20.4, 29.8, 1.1, 4.2, 5.6], "DD-r²SCAN": [16.8, 21.5, 31.5, 0.7, 4.6, 6.1], "r²SCAN": [15.6, 19.8, 29.5, 0.7, 3.9, 5.7]}, "relaxation_volume_Å3": {"HSE06": 18.6, "DD-r²SCAN": 18.1, "r²SCAN": 18.3}, "relaxation_volume_with_the_Fermi_level_at_the_conduction_band_Å3": {"HSE06": 33.5, "DD-r²SCAN": 32.4, "r²SCAN": 32.7}, "slopes_of_the_formation_energy": {"meV_per_%_of_biaxial_strain": {"(0 0 1)": {"HSE06": -185, "DD-r²SCAN": -192, "r²SCAN": -175}}, "meV_per_%_of_strain_under_uniaxial_stress": {"[1 0 0]": {"HSE06": -16, "DD-r²SCAN": -20, "r²SCAN": -15}}}}, {"charge": 0, "net_spin_μB": 0, "structure_in_HSE06": {"point_group_within_0.1_Å": "m", "in_words": "One Te has 3 Ga at 2.43 to 2.48 Å, 4 O at 2.83 to 2.92 Å and 2 Ga at 2.91 to 2.92 Å, and lies 0.56 Å from a site of O, which in the perfect crystal has 3 neighbours at a mean 1.91 Å. The host's other largest moves are Ga by 0.59 Å.", "nearest_atoms_Å": ["Te 0.00 0.00 0.00", "Ga -1.18 0.00 -2.13", "Ga -0.96 1.70 1.52", "Ga -0.95 -1.70 1.54", "O 2.11 1.56 -1.09", "O 2.11 -1.55 -1.08", "Ga 2.37 -1.51 0.77", "Ga 2.37 1.53 0.76", "O 1.10 1.62 2.16", "O 1.09 -1.61 2.18"]}, "Bader_charges_and_volumes_in_HSE06": "Te -0.58 e and 25.5 Å³", "elastic_dipole_eV": {"HSE06": [23.5, 24.1, 33.9, 0.0, -0.5, 0.0], "DD-r²SCAN": [25.3, 26.2, 36.5, 0.0, -0.7, 0.0], "r²SCAN": [24.2, 24.6, 34.3, 0.0, -0.6, 0.0]}, "relaxation_volume_Å3": {"HSE06": 23.5, "DD-r²SCAN": 23.2, "r²SCAN": 23.9}, "slopes_of_the_formation_energy": {"meV_per_%_of_biaxial_strain": {"(0 0 1)": {"HSE06": -269, "DD-r²SCAN": -285, "r²SCAN": -271}}, "meV_per_%_of_strain_under_uniaxial_stress": {"[1 0 0]": {"HSE06": -55, "DD-r²SCAN": -56, "r²SCAN": -55}}}}], "levels": [{"transition": "(+2/0)", "above_the_valence_band_eV": {"HSE06": 2.19, "DD-r²SCAN": 2.89, "r²SCAN": 1.35}, "growth_of_its_distance_from_the_valence_band_meV_per_GPa": {"HSE06": 15, "DD-r²SCAN": 16, "r²SCAN": 17}, "growth_of_its_distance_from_the_conduction_band_meV_per_GPa": {"HSE06": 31, "DD-r²SCAN": 29, "r²SCAN": 28}}], "agreement_of_the_methods": "Each of the defect's volumes and slopes has 3 methods. Of the 9 that aren't close to zero, they agree on every sign, and their range is a median 5% of the largest size. They agree on the order of the charges' volumes.", "series_in_HSE06": {"hydrostatic_pressure": {"volume_change_%": [-1.5, 0.0, 1.5], "pressure_GPa": [2.8, 0.0, -2.63], "band_gap_eV": [4.316, 4.19, 4.065], "charge_+2": {"change_in_formation_energy_meV": [310, 0, -315], "the_same_at_the_conduction_band_meV": [562, 0, -566], "mean_distance_from_Te_to_its_1_nearest_O_Å": [2.023, 2.015, 2.01]}, "charge_0": {"change_in_formation_energy_meV": [403, 0, -393], "mean_distance_from_Te_to_its_3_nearest_Ga_Å": [2.454, 2.463, 2.473]}, "(+2/0)_above_the_valence_band_eV": [2.241, 2.194, 2.156]}, "biaxial_strain_on_(0 0 1)": {"strain_%": [-2.0, -1.0, 0.0, 1.0, 2.0], "stress_GPa": [-7.17, -3.62, 0.0, 3.62, 7.17], "volume_change_per_unit_strain": 1.39, "band_gap_eV": [4.386, 4.293, 4.19, 4.038, 3.861], "rise_of_the_valence_top_beyond_its_mean_slope_meV": [-2, -1, 0, 41, 98], "charge_+2": {"change_in_formation_energy_meV": [298, 168, 0, -108, -198], "the_same_at_the_conduction_band_meV": [689, 374, 0, -412, -856], "mean_distance_from_Te_to_its_1_nearest_O_Å": [2.051, 2.031, 2.015, 2.007, 2.002]}, "charge_0": {"change_in_formation_energy_meV": [551, 271, 0, -269, -542], "mean_distance_from_Te_to_its_3_nearest_Ga_Å": [2.462, 2.462, 2.463, 2.466, 2.469]}, "(+2/0)_above_the_valence_band_eV": [2.321, 2.246, 2.194, 2.113, 2.022]}, "uniaxial_stress_along_[1 0 0]": {"strain_%": [-1.0, 0.0, 1.0], "stress_GPa": [-1.6, 0.0, 1.59], "volume_change_per_unit_strain": 0.39, "band_gap_eV": [4.221, 4.19, 4.157], "charge_+2": {"change_in_formation_energy_meV": [12, 0, -11], "the_same_at_the_conduction_band_meV": [74, 0, -77], "mean_distance_from_Te_to_its_1_nearest_O_Å": [2.014, 2.015, 2.017]}, "charge_0": {"change_in_formation_energy_meV": [54, 0, -56], "mean_distance_from_Te_to_its_3_nearest_Ga_Å": [2.463, 2.463, 2.464]}, "(+2/0)_above_the_valence_band_eV": [2.215, 2.194, 2.172]}}, "run_times": ["HSE06 relaxation and search for lower states of the perfect supercell, in the DFT code (170 atoms): 29 s on one H200.", "HSE06 relaxation and search for lower states, in the DFT code, 2 runs (170 atoms): 30 to 32 s each on one H100.", "HSE06 relaxations and searches for lower states under strain of the perfect supercell, in the DFT code, 2 runs (170 atoms): 53 to 57 s each on one H200.", "HSE06 relaxations and searches for lower states under strain of the perfect supercell, in the DFT code (170 atoms): 91 s on one H100.", "HSE06 relaxations and searches for lower states under strain, in the DFT code, 2 runs (170 atoms): 210 to 265 s each on one H100.", "DD-r²SCAN relaxation and search for lower states of the perfect supercell, in the DFT code (170 atoms): 42 s on one H200.", "DD-r²SCAN relaxation and search for lower states, in the DFT code, 2 runs (170 atoms): 45 to 46 s each on one H100.", "r²SCAN relaxation and search for lower states of the perfect supercell, in the DFT code (170 atoms): 139 s on 8 vCPUs (AMD EPYC).", "r²SCAN relaxation and search for lower states, in the DFT code, 2 runs (170 atoms): 174 to 232 s each on 8 vCPUs (AMD EPYC)."]}